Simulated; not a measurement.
{"subject": "Diffusion of H as an interstitial along the Σ7 (321)[-111] symmetric tilt boundary of RuAl (CsCl type)", "series": ["Interstitials diffusing along the Σ7 (321)[-111] symmetric tilt boundary of RuAl (CsCl type), in which the moving element changes", "Diffusion of H as an interstitial along grain boundaries of RuAl (CsCl type), in which the boundary changes"], "method": "Plane-wave PAW r²SCAN, at a cutoff of 510 eV, with no spin–orbit coupling, zero-point energy, tunnelling or entropy. The periodic cell has 180 sites and one defect, 9.4 Å from its images. Its size is fixed, as are the atoms at its second boundary, 12.2 Å away. The perfect crystal's cell has 128 sites, and meshes that are about as dense. A learned potential proposed the defect's forms and the hops between them, some of several atoms at once, within about 4.5 Å of the boundary. An optimiser of ours then relaxed on r²SCAN's forces the forms that might be lowest, and the forms and saddles of the lowest routes, aiming at 0.03 eV/Å, on 4 k-points and with a Gaussian smearing of 0.25 eV. Those runs had no spin. For some lesser hop it found only a path that stays under the route's top, and no saddle. Hops in which atoms pass from site to site in a ring round the cell, or that take an antisite about half its width from the rest of the defect, were left out. Each relaxed hop was traced from end to end, in steps that move no atom by more than about 0.7 Å, so a short one may have no points but its ends and its top. No frequencies were calculated. Each energy is a single point on 23 k-points, with a search for lower electronic states, extrapolated from a smearing of 0.15 eV. There the program solves a few k-points and interpolates to the rest, and the search's trials take a coarser mesh. The other methods are such single points on r²SCAN's deciding structures, on 23 k-points, scaled to their own volume of RuAl: PBEsol (480 eV, lengths × 0.9975) and RPBE (480 eV, lengths × 1.0131). Lengths, charges and moments are r²SCAN's. A route is a chain of hops that carries H on without end, at least partly along the named direction, and its migration barrier is its highest point over that defect's lowest form. Each migration barrier counts from the lowest state in its own cell, so where the boundary binds the mover it can have a higher one than the crystal and still carry more.", "known_errors": "In random cases without a gap, a second search, twice as hard and on another potential, changed the easiest direction's value by 0.03 eV on average (2% of the mean value), and by over 0.1 eV in 4 of 32, and the other direction's by 0.02 eV on average (1% of the mean value), and by over 0.1 eV in 3 of 32. In tests, mostly of metals' grain boundaries, a new search in a cell of about twice the area changed the easiest direction's value by 0.15 eV on average (8% of the mean value), and by over 0.1 eV in 7 of 12, and the other direction's by 0.13 eV on average (6% of the mean value), and by over 0.1 eV in 3 of 11. One ordered boundary or interface at 0 K isn't a real one, which is more disordered and has many routes.", "lab_check": "Too few measurements could be compared to pass or fail our migration barriers in conducting compounds. The mean error of r²SCAN was 1.56 eV for 3 loosely measured activation energies of guests in films of TiN (205% of their size, with all of ours too high). Such measurements disagree widely, and a film may have open gaps between its grains.", "clean_boundary": {"method": "r²SCAN", "crystal": "CsCl type", "sigma": 7, "disorientation_deg": 38.21, "energy_J_m2": 1.542, "excess_volume_A": 0.24, "work_of_separation_J_m2": 3.82, "roomiest_hole_radius_A": 1.94, "roomiest_hole_radius_in_the_bulk_A": 1.67, "repeat_in_coincidence_cells": 1, "found_by": "A search of 764 trials on interatomic potentials, ranked by the learned PET-MAD, varied the grains' slide, the boundary's number of atoms and its repeat, at the crystal's composition. r²SCAN relaxed the lowest candidates, and this is the lowest of those that ended soundly, or the simplest that ties with it."}, "in_the_perfect_crystal": [{"defect": "H as an interstitial", "searched": {"PET-MAD": {"starts": 19, "forms": 1, "paths": 26}, "r²SCAN": {"forms": 1, "paths": 1, "further_tops_looked_at": 5}}, "forms": [{"form": "A", "H": {"neighbours_A": {"Ru": [1.67, 1.67], "Al": [1.84, 1.84]}, "next_atom_beyond_those_A": 2.61, "Voronoi_volume_A3": 7.5, "Bader_charge_e": -0.55}, "over_the_lowest_form_eV": {"r²SCAN": 0.0}}], "main_hops": [{"hop": 1, "between_forms": ["A", "A"], "atoms_that_move_A": [["H", 2.98]], "H_at_the_top": {"neighbours_A": {"Ru": [1.68, 2.09, 2.1], "Al": [1.77, 1.77]}, "next_atom_beyond_those_A": 2.53, "Voronoi_volume_A3": 7.5, "Bader_charge_e": -0.6}, "top_over_its_two_ends_eV": {"r²SCAN": [0.2, 0.2]}, "top_over_the_lowest_form_eV": {"r²SCAN": 0.2}}], "lowest_route_in_any_direction": {"hops_in_a_repeat": 1, "repeat_A": 2.98, "highest_hop": 1, "migration_barrier_eV": {"r²SCAN": 0.2, "PBEsol": 0.19, "RPBE": 0.19}}}], "at_the_boundary": [{"defect": "H as an interstitial", "searched": {"PET-MAD": {"starts": 222, "forms": 94, "paths": 963}, "r²SCAN": {"forms": 11, "paths": 6, "further_tops_looked_at": 28}}, "forms": [{"form": "A", "H": {"height_A": 1.54, "neighbours_A": {"Ru": [1.73, 1.76], "Al": [1.93, 2.15]}, "next_atom_beyond_those_A": 2.52, "Voronoi_volume_A3": 9.4, "Bader_charge_e": -0.43}, "over_the_lowest_form_eV": {"r²SCAN": 0.0}}, {"form": "B", "H": {"height_A": 1.32, "neighbours_A": {"Ru": [1.81, 1.89, 1.9], "Al": [2.0, 2.19]}, "next_atom_beyond_those_A": 2.82, "Voronoi_volume_A3": 9.1, "Bader_charge_e": -0.36}, "over_the_lowest_form_eV": {"r²SCAN": 0.07}}, {"form": "C", "H": {"height_A": 0.89, "neighbours_A": {"Ru": [1.86, 1.89, 2.02], "Al": [2.07, 2.12]}, "next_atom_beyond_those_A": 2.73, "Voronoi_volume_A3": 9.2, "Bader_charge_e": -0.38}, "over_the_lowest_form_eV": {"r²SCAN": 0.09}}, {"form": "D", "H": {"height_A": 1.05, "neighbours_A": {"Ru": [1.76, 1.85], "Al": [2.05, 2.08]}, "next_atom_beyond_those_A": 2.31, "Voronoi_volume_A3": 9.2, "Bader_charge_e": -0.42}, "over_the_lowest_form_eV": {"r²SCAN": 0.24}}, {"form": "E", "H": {"height_A": 4.35, "neighbours_A": {"Ru": [1.67, 1.67], "Al": [1.85, 1.85]}, "next_atom_beyond_those_A": 2.64, "Voronoi_volume_A3": 7.7, "Bader_charge_e": -0.54}, "over_the_lowest_form_eV": {"r²SCAN": 0.44}}, {"form": "F", "H": {"height_A": 4.58, "neighbours_A": {"Ru": [1.66, 1.67], "Al": [1.84, 1.85]}, "next_atom_beyond_those_A": 2.65, "Voronoi_volume_A3": 7.7, "Bader_charge_e": -0.54}, "over_the_lowest_form_eV": {"r²SCAN": 0.45}}, {"form": "G", "H": {"height_A": 4.87, "neighbours_A": {"Ru": [1.66, 1.67], "Al": [1.83, 1.84]}, "next_atom_beyond_those_A": 2.63, "Voronoi_volume_A3": 7.5, "Bader_charge_e": -0.55}, "over_the_lowest_form_eV": {"r²SCAN": 0.45}}, {"form": "H", "H": {"height_A": 4.65, "neighbours_A": {"Ru": [1.66, 1.67], "Al": [1.83, 1.83]}, "next_atom_beyond_those_A": 2.62, "Voronoi_volume_A3": 7.5, "Bader_charge_e": -0.55}, "over_the_lowest_form_eV": {"r²SCAN": 0.45}}], "main_hops": [{"hop": 1, "between_forms": ["C", "B"], "atoms_that_move_A": [["H", 0.95]], "H_at_the_top": {"height_A": 1.08, "neighbours_A": {"Ru": [1.82, 1.92, 2.27, 2.28], "Al": [2.0, 2.09]}, "next_atom_beyond_those_A": 3.02, "Voronoi_volume_A3": 9.2, "Bader_charge_e": -0.38}, "top_over_its_two_ends_eV": {"r²SCAN": [0.05, 0.07]}, "top_over_the_lowest_form_eV": {"r²SCAN": 0.14}}, {"hop": 2, "between_forms": ["D", "C"], "atoms_that_move_A": [["H", 2.35]], "H_at_the_top": {"height_A": 1.2, "neighbours_A": {"Ru": [1.65]}, "next_atom_beyond_those_A": 2.03, "Voronoi_volume_A3": 9.8, "Bader_charge_e": -0.4}, "top_over_its_two_ends_eV": {"r²SCAN": [0.24, 0.39]}, "top_over_the_lowest_form_eV": {"r²SCAN": 0.48}}, {"hop": 3, "between_forms": ["H", "E"], "atoms_that_move_A": [["H", 2.73]], "H_at_the_top": {"height_A": 5.36, "neighbours_A": {"Ru": [1.67, 2.09, 2.11], "Al": [1.77, 1.77]}, "next_atom_beyond_those_A": 2.5, "Voronoi_volume_A3": 7.5, "Bader_charge_e": -0.59}, "top_over_its_two_ends_eV": {"r²SCAN": [0.15, 0.16]}, "top_over_the_lowest_form_eV": {"r²SCAN": 0.6}}, {"hop": 4, "between_forms": ["F", "E"], "atoms_that_move_A": [["H", 1.13]], "H_at_the_top": {"height_A": 4.4, "neighbours_A": {"Ru": [1.66, 2.08, 2.09], "Al": [1.78, 1.8]}, "next_atom_beyond_those_A": 2.66, "Voronoi_volume_A3": 7.7, "Bader_charge_e": -0.58}, "top_over_its_two_ends_eV": {"r²SCAN": [0.16, 0.17]}, "top_over_the_lowest_form_eV": {"r²SCAN": 0.61}}, {"hop": 5, "between_forms": ["H", "G"], "atoms_that_move_A": [["H", 1.17]], "H_at_the_top": {"height_A": 4.63, "neighbours_A": {"Ru": [1.66, 2.1, 2.1], "Al": [1.76, 1.77]}, "next_atom_beyond_those_A": 2.55, "Voronoi_volume_A3": 7.5, "Bader_charge_e": -0.6}, "top_over_its_two_ends_eV": {"r²SCAN": [0.18, 0.18]}, "top_over_the_lowest_form_eV": {"r²SCAN": 0.63}}, {"hop": 6, "between_forms": ["G", "F"], "atoms_that_move_A": [["H", 2.72]], "H_at_the_top": {"height_A": 5.56, "neighbours_A": {"Ru": [1.67, 2.09, 2.1], "Al": [1.77, 1.78]}, "next_atom_beyond_those_A": 2.58, "Voronoi_volume_A3": 7.6, "Bader_charge_e": -0.6}, "top_over_its_two_ends_eV": {"r²SCAN": [0.19, 0.2]}, "top_over_the_lowest_form_eV": {"r²SCAN": 0.64}}], "lowest_route_along_[-111]": {"hops_in_a_repeat": 3, "repeat_A": {"[-111]": 5.17, "[1-45]": 0.0}, "highest_hop": 2, "migration_barrier_eV": {"r²SCAN": 0.48, "PBEsol": 0.44, "RPBE": 0.43}}, "lowest_route_along_[1-45]": {"hops_in_a_repeat": 4, "repeat_A": {"[-111]": 3.44, "[1-45]": 6.44}, "highest_hop": 6, "migration_barrier_eV": {"r²SCAN": 0.64, "PBEsol": 0.62, "RPBE": 0.61}}}], "result": {"in the perfect crystal": {"migration_barrier_eV": {"r²SCAN": 0.2, "PBEsol": 0.19, "RPBE": 0.19}}, "along [-111]": {"migration_barrier_eV": {"r²SCAN": 0.48, "PBEsol": 0.44, "RPBE": 0.43}}, "along [1-45]": {"migration_barrier_eV": {"r²SCAN": 0.64, "PBEsol": 0.62, "RPBE": 0.61}}, "segregation_energy_eV_negative_if_bound": {"r²SCAN": -0.44, "PBEsol": -0.43, "RPBE": -0.4}, "easiest_top_over_the_lowest_state_in_the_perfect_crystal_eV": {"r²SCAN": 0.04, "PBEsol": 0.01, "RPBE": 0.03}, "easiest_direction_less_the_perfect_crystal_eV": {"r²SCAN": 0.28, "PBEsol": 0.25, "RPBE": 0.24}, "agreement": "The methods agree on the sign. In r²SCAN, PBEsol and RPBE the migration barrier is higher along the boundary. They span 0.04 eV, or 14% of the largest.", "with_the_segregation_energy_counted": {"about": "That difference plus the segregation energy is the change in the activation energy of the flux that this defect carries, while it's dilute and in equilibrium with the perfect crystal. A strongly bound one soon fills its sites, and then gains less. Another defect may carry more.", "easiest_direction_less_the_perfect_crystal_eV": {"r²SCAN": -0.15, "PBEsol": -0.18, "RPBE": -0.17}, "agreement": "The methods agree on the sign. In r²SCAN, PBEsol and RPBE that flux has a lower activation energy along the boundary. They span 0.03 eV, or 17% of the largest."}, "log10_rates": {"about": "The common logarithm of (kT/h) exp(−E/kT), per second, with that migration barrier as E. The prefactor is assumed, and entropies and correlation are left out, so it may be off by a few powers of ten. It's for a defect that is already there.", "at_100_C": {"easiest direction": {"r²SCAN": 6.4, "PBEsol": 6.9, "RPBE": 7.1, "spread": 0.7}, "perfect crystal": {"r²SCAN": 10.2, "PBEsol": 10.3, "RPBE": 10.3, "spread": 0.1}}, "at_400_C": {"easiest direction": {"r²SCAN": 9.6, "PBEsol": 9.9, "RPBE": 9.9, "spread": 0.3}, "perfect crystal": {"r²SCAN": 11.6, "PBEsol": 11.7, "RPBE": 11.7, "spread": 0.1}}}}, "structures": {"of": "H as an interstitial, at the boundary, relaxed in r²SCAN", "cell_A": [[8.6113, -6.4441, 0.0], [6.889, 6.4441, 0.0], [0.0, 0.0, 24.3946]], "boundary_at_z_A": 12.2, "symbols": "Ru Al Al Ru Al Ru Al Ru Ru Al Al Ru Al Ru Al Ru Ru Al Al Ru Al Ru Al Ru Ru Al Ru Al Ru Al Ru Al Al Ru Al Ru Ru Al Al Ru Al Ru Al Ru Al Ru Al Ru Al Ru Al Ru Ru Al Ru Al Ru Al Ru Al Ru Al Al Ru Al Ru Ru Al Al Ru Al Ru Al Ru Al Ru Ru Al Ru Al Ru Al Ru Al Al Ru Al Ru Ru Al Al Ru Al Ru Al Ru Al Ru Al Ru Al Ru Al Ru Ru Al Ru Al Ru Al Ru Al Ru Al Al Ru Al Ru Ru Al Al Ru Al Ru Al Ru Al Ru Ru Al Ru Al Ru Al Ru Al Al Ru Al Ru Ru Al Al Ru Al Ru Al Ru Al Ru Al Ru Al Ru Al Ru Ru Al Ru Al Ru Al Ru Al Ru Al Al Ru Al Ru Ru Al Al Ru Al Ru Al Ru Al Ru H", "lowest_form_A": [[5.15, 5.4, 1.2], [2.59, 5.36, 1.29], [2.49, 5.55, 22.92], [5.05, 5.54, 22.98], [6.0, 3.39, 24.08], [3.42, 3.36, 24.21], [4.2, 0.96, 24.32], [1.65, 1.0, 24.38], [10.31, 5.4, 1.2], [7.76, 5.36, 1.29], [7.66, 5.55, 22.92], [10.21, 5.54, 22.98], [11.16, 3.39, 24.08], [8.59, 3.36, 24.21], [9.37, 0.96, 24.32], [6.82, 1.0, 24.38], [15.48, 5.4, 1.2], [12.93, 5.36, 1.29], [12.82, 5.55, 22.92], [15.38, 5.54, 22.98], [16.33, 3.39, 24.08], [13.75, 3.36, 24.21], [14.54, 0.96, 24.32], [11.98, 1.0, 24.38], [5.31, 1.3, 2.08], [2.76, 1.3, 2.18], [1.66, 3.55, 2.7], [4.24, 3.59, 2.75], [3.46, 5.89, 3.62], [6.06, 5.88, 3.63], [3.52, 1.76, 4.45], [0.94, 1.76, 4.48], [2.58, 4.04, 5.15], [5.18, 4.04, 5.17], [4.34, 6.35, 6.0], [1.76, 6.35, 6.0], [1.79, 2.21, 6.84], [4.39, 2.21, 6.85], [6.05, 4.5, 7.56], [3.47, 4.49, 7.56], [0.91, 0.34, 8.38], [3.5, 0.36, 8.38], [2.71, 2.69, 9.24], [5.28, 2.67, 9.26], [4.28, 4.94, 9.89], [1.72, 4.94, 9.96], [4.42, 0.88, 10.71], [1.86, 0.87, 10.74], [0.91, 3.04, 11.64], [3.5, 3.08, 11.94], [2.68, 5.47, 12.13], [5.23, 5.43, 12.18], [1.74, 1.09, 13.38], [4.29, 1.1, 13.49], [1.58, 5.18, 14.29], [4.13, 5.16, 14.39], [5.23, 2.9, 14.9], [2.67, 2.86, 15.06], [3.43, 0.56, 15.82], [0.83, 0.57, 15.84], [3.38, 4.7, 16.67], [5.95, 4.7, 16.69], [4.31, 2.41, 17.37], [1.7, 2.4, 17.4], [2.55, 0.1, 18.21], [5.13, 0.1, 18.22], [5.1, 4.23, 19.06], [2.5, 4.23, 19.06], [0.84, 1.94, 19.78], [3.42, 1.95, 19.78], [5.99, 6.1, 20.6], [3.4, 6.08, 20.6], [4.18, 3.75, 21.45], [1.61, 3.76, 21.47], [2.63, 1.5, 22.1], [5.19, 1.51, 22.18], [10.48, 1.3, 2.07], [7.93, 1.3, 2.18], [6.82, 3.55, 2.7], [9.41, 3.59, 2.76], [8.63, 5.89, 3.62], [11.22, 5.88, 3.63], [8.69, 1.77, 4.46], [6.11, 1.76, 4.48], [7.75, 4.04, 5.15], [10.35, 4.04, 5.17], [9.51, 6.34, 6.0], [6.93, 6.34, 6.0], [6.96, 2.21, 6.84], [9.55, 2.21, 6.85], [11.22, 4.5, 7.56], [8.64, 4.49, 7.56], [6.08, 0.34, 8.39], [8.66, 0.36, 8.39], [7.88, 2.69, 9.25], [10.45, 2.67, 9.27], [9.45, 4.93, 9.89], [6.88, 4.93, 9.97], [9.57, 0.88, 10.72], [7.02, 0.89, 10.78], [6.08, 3.04, 11.85], [8.65, 3.09, 12.0], [7.84, 5.48, 12.12], [10.39, 5.45, 12.18], [6.91, 1.05, 13.4], [9.46, 1.1, 13.49], [6.74, 5.16, 14.28], [9.29, 5.16, 14.38], [10.39, 2.9, 14.9], [7.81, 2.86, 14.96], [8.59, 0.57, 15.83], [6.0, 0.57, 15.84], [8.54, 4.68, 16.66], [11.11, 4.69, 16.69], [9.47, 2.41, 17.36], [6.88, 2.4, 17.38], [7.71, 0.1, 18.21], [10.29, 0.1, 18.22], [10.27, 4.23, 19.05], [7.67, 4.23, 19.06], [6.01, 1.94, 19.77], [8.59, 1.95, 19.77], [11.15, 6.09, 20.6], [8.56, 6.08, 20.6], [9.34, 3.75, 21.45], [6.77, 3.76, 21.47], [7.79, 1.5, 22.1], [10.36, 1.51, 22.18], [15.65, 1.3, 2.07], [13.1, 1.3, 2.18], [11.99, 3.55, 2.7], [14.58, 3.59, 2.75], [13.8, 5.89, 3.62], [16.39, 5.88, 3.63], [13.85, 1.77, 4.45], [11.28, 1.76, 4.48], [12.91, 4.04, 5.15], [15.51, 4.05, 5.17], [14.68, 6.35, 6.01], [12.1, 6.35, 6.01], [12.12, 2.21, 6.84], [14.71, 2.21, 6.83], [16.38, 4.51, 7.56], [13.8, 4.49, 7.56], [11.24, 0.35, 8.38], [13.83, 0.36, 8.38], [13.04, 2.69, 9.24], [15.6, 2.67, 9.22], [14.62, 4.93, 9.89], [12.05, 4.93, 9.97], [14.74, 0.88, 10.71], [12.18, 0.89, 10.78], [11.24, 3.06, 11.86], [13.83, 3.08, 11.99], [13.02, 5.48, 12.13], [15.58, 5.41, 12.2], [12.07, 1.05, 13.39], [14.61, 1.09, 13.49], [11.9, 5.15, 14.28], [14.45, 5.16, 14.4], [15.53, 2.91, 14.94], [12.95, 2.86, 14.96], [13.76, 0.57, 15.83], [11.17, 0.58, 15.84], [13.7, 4.68, 16.66], [16.28, 4.69, 16.7], [14.64, 2.41, 17.39], [12.04, 2.4, 17.39], [12.88, 0.1, 18.22], [15.46, 0.1, 18.22], [15.44, 4.24, 19.06], [12.84, 4.23, 19.06], [11.18, 1.94, 19.77], [13.75, 1.95, 19.78], [16.32, 6.1, 20.6], [13.73, 6.08, 20.6], [14.51, 3.75, 21.46], [11.94, 3.76, 21.47], [12.96, 1.5, 22.1], [15.52, 1.51, 22.18], [1.27, 2.74, 13.74]], "top_of_the_easiest_route_A": [[5.15, 5.4, 1.2], [2.59, 5.36, 1.29], [2.49, 5.55, 22.92], [5.05, 5.54, 22.98], [6.0, 3.39, 24.08], [3.42, 3.36, 24.21], [4.2, 0.96, 24.32], [1.65, 1.0, 24.38], [10.31, 5.4, 1.2], [7.76, 5.36, 1.29], [7.66, 5.55, 22.92], [10.21, 5.54, 22.98], [11.16, 3.39, 24.08], [8.59, 3.36, 24.21], [9.37, 0.96, 24.32], [6.82, 1.0, 24.38], [15.48, 5.4, 1.2], [12.93, 5.36, 1.29], [12.82, 5.55, 22.92], [15.38, 5.54, 22.98], [16.33, 3.39, 24.08], [13.75, 3.36, 24.21], [14.54, 0.96, 24.32], [11.98, 1.0, 24.38], [5.31, 1.3, 2.07], [2.76, 1.3, 2.18], [1.66, 3.55, 2.7], [4.25, 3.58, 2.75], [3.47, 5.88, 3.62], [6.06, 5.88, 3.63], [3.52, 1.76, 4.46], [0.94, 1.75, 4.48], [2.58, 4.03, 5.16], [5.18, 4.04, 5.17], [4.35, 6.34, 6.01], [1.76, 6.34, 6.01], [1.79, 2.2, 6.84], [4.39, 2.2, 6.85], [6.05, 4.49, 7.56], [3.47, 4.48, 7.57], [0.91, 0.34, 8.39], [3.5, 0.35, 8.39], [2.72, 2.68, 9.25], [5.28, 2.67, 9.26], [4.28, 4.93, 9.9], [1.72, 4.92, 9.97], [4.41, 0.87, 10.72], [1.85, 0.89, 10.78], [0.9, 3.04, 11.86], [3.47, 3.08, 12.0], [2.68, 5.48, 12.13], [5.24, 5.43, 12.2], [1.74, 1.05, 13.4], [4.3, 1.1, 13.49], [1.57, 5.15, 14.27], [4.12, 5.16, 14.39], [5.23, 2.91, 14.9], [2.63, 2.87, 14.96], [3.44, 0.6, 15.85], [0.83, 0.59, 15.84], [3.37, 4.69, 16.66], [5.94, 4.69, 16.7], [4.31, 2.43, 17.38], [1.71, 2.41, 17.39], [2.54, 0.1, 18.22], [5.13, 0.1, 18.21], [5.1, 4.24, 19.06], [2.5, 4.24, 19.06], [0.84, 1.94, 19.77], [3.42, 1.96, 19.78], [5.99, 6.1, 20.6], [3.39, 6.08, 20.6], [4.17, 3.75, 21.46], [1.6, 3.76, 21.47], [2.62, 1.5, 22.1], [5.19, 1.51, 22.18], [10.48, 1.3, 2.08], [7.93, 1.3, 2.18], [6.82, 3.55, 2.7], [9.41, 3.58, 2.75], [8.63, 5.88, 3.62], [11.22, 5.88, 3.63], [8.69, 1.76, 4.45], [6.11, 1.75, 4.48], [7.75, 4.03, 5.15], [10.35, 4.04, 5.17], [9.52, 6.34, 6.0], [6.93, 6.34, 6.01], [6.96, 2.2, 6.83], [9.56, 2.21, 6.84], [11.22, 4.5, 7.56], [8.64, 4.49, 7.56], [6.08, 0.34, 8.38], [8.67, 0.35, 8.38], [7.88, 2.68, 9.2], [10.45, 2.66, 9.26], [9.45, 4.93, 9.89], [6.89, 4.91, 9.98], [9.59, 0.84, 10.69], [7.03, 0.89, 10.76], [6.06, 3.04, 11.84], [8.67, 3.04, 11.88], [7.85, 5.46, 12.13], [10.4, 5.44, 12.19], [6.91, 1.06, 13.39], [9.46, 1.07, 13.48], [6.74, 5.18, 14.31], [9.33, 5.25, 14.45], [10.37, 2.91, 14.88], [7.76, 2.83, 15.06], [8.6, 0.56, 15.82], [6.0, 0.58, 15.83], [8.53, 4.69, 16.67], [11.11, 4.7, 16.68], [9.47, 2.41, 17.36], [6.86, 2.4, 17.42], [7.71, 0.1, 18.22], [10.29, 0.1, 18.21], [10.27, 4.24, 19.05], [7.67, 4.24, 19.06], [6.0, 1.94, 19.78], [8.59, 1.95, 19.78], [11.15, 6.1, 20.6], [8.56, 6.08, 20.6], [9.34, 3.75, 21.45], [6.77, 3.76, 21.47], [7.79, 1.5, 22.1], [10.36, 1.51, 22.18], [15.65, 1.3, 2.08], [13.1, 1.3, 2.18], [11.99, 3.55, 2.7], [14.58, 3.58, 2.76], [13.8, 5.88, 3.62], [16.39, 5.88, 3.63], [13.86, 1.76, 4.46], [11.28, 1.75, 4.48], [12.92, 4.03, 5.15], [15.52, 4.04, 5.17], [14.68, 6.34, 6.0], [12.1, 6.34, 6.0], [12.13, 2.2, 6.84], [14.72, 2.21, 6.85], [16.38, 4.49, 7.56], [13.8, 4.48, 7.56], [11.25, 0.34, 8.39], [13.84, 0.35, 8.39], [13.05, 2.68, 9.24], [15.62, 2.67, 9.27], [14.61, 4.93, 9.89], [12.05, 4.92, 9.96], [14.74, 0.87, 10.72], [12.19, 0.88, 10.78], [11.26, 3.05, 11.82], [13.82, 3.09, 11.99], [13.01, 5.49, 12.12], [15.56, 5.43, 12.18], [12.07, 1.06, 13.39], [14.62, 1.1, 13.48], [11.92, 5.16, 14.28], [14.46, 5.16, 14.38], [15.56, 2.9, 14.9], [12.96, 2.87, 14.95], [13.76, 0.57, 15.82], [11.16, 0.57, 15.82], [13.7, 4.69, 16.66], [16.28, 4.69, 16.68], [14.64, 2.42, 17.36], [12.04, 2.41, 17.37], [12.88, 0.1, 18.21], [15.46, 0.11, 18.22], [15.43, 4.24, 19.05], [12.84, 4.23, 19.05], [11.18, 1.94, 19.76], [13.75, 1.96, 19.77], [16.32, 6.1, 20.6], [13.73, 6.08, 20.6], [14.51, 3.75, 21.45], [11.94, 3.76, 21.47], [12.96, 1.5, 22.1], [15.52, 1.51, 22.18], [8.56, 3.68, 13.4]]}, "run_times": ["search for forms and paths on the learned potential PET-MAD (181 atoms): 7,669 s on 16 vCPUs (AMD EPYC).", "r²SCAN relaxations of forms, paths and saddles in the DFT code, 41 runs (129 to 181 atoms): 81 to 7,808 s each on 8 vCPUs (AMD EPYC, Intel Xeon).", "search for forms and paths on the learned potential PET-MAD, 11 runs (129 to 181 atoms): 3 to 672 s each on 8 vCPUs (AMD EPYC, Intel Xeon).", "r²SCAN single point, with a search for lower electronic states, in the DFT code, 17 runs (129 to 181 atoms): 40 to 63 s each on one H100.", "PBEsol stresses of the perfect crystal, for its lattice, in the DFT code (2 atoms): 5 s on 16 vCPUs (AMD EPYC).", "PBEsol single point, with a search for lower electronic states, in the DFT code, 7 runs (129 to 181 atoms): 24 to 34 s each on one H100.", "RPBE stresses of the perfect crystal, for its lattice, in the DFT code (2 atoms): 5 s on 16 vCPUs (AMD EPYC).", "RPBE single point, with a search for lower electronic states, in the DFT code, 7 runs (129 to 181 atoms): 21 to 29 s each on one H100.", "r²SCAN single point, with a search for lower electronic states, in the DFT code (128 atoms): 307 s on 16 vCPUs (AMD EPYC).", "PBEsol single point, with a search for lower electronic states, in the DFT code (128 atoms): 22 s on one H200.", "RPBE single point, with a search for lower electronic states, in the DFT code (128 atoms): 21 s on one H200."]}